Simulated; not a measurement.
{"series": "Wet etching by water, helped by F⁻, with 3 further water molecules: Ge(SiH₃)–SiH₃, with H or OH on the centre", "what_changes": "the number of OH groups on the centre", "about": "These values are gathered from the members' own records, and the series may have further members that aren't given here. A pair of members is compared in the methods that have both. The methods disagree on it if two put it in opposite orders, each by more than any stated margin, and it's otherwise too close to tell if one is within that margin. Signs are counted likewise. A percentage is null where the mean size is within the margin. Agreement between methods doesn't show that they're right.", "quantities": [{"quantity": "the free-energy barrier at 25 °C, in kJ/mol, as the largest rise from the separate reactants, their complex or an intermediate", "methods_and_checks": ["Each cluster is a free molecule, whose name gives the bond that breaks after a dash, or as atoms 1 and 2 of its SMILES, and one step's rate isn't a film's etch rate. The functionals' values are def2-TZVPD single points by PySCF 2.15.1, in SMD water unless another continuum is named, on B3LYP-D4's structures, which a learned potential proposed, and with B3LYP-D4's vibrations. Any CCSD(T) is Psi4 1.11's DLPNO, with MP2's correction to the basis limit and ωB97M-V's solvation. The separate reactants are the cluster alone, and the etchant with its waters, each at 1 mol/L but for water, which is pure. Every method's barrier is along the path whose top is the lowest found by ωB97M-V, though it may start from a minimum beside that path, and every method's highest free energy is on that same path, which needn't be the lowest by the other methods. These calculations missed their check against measurements. ωB97M-V's barriers are 13 kJ/mol (17%) off on average for molecules in water, and order 49 of 53 clearly different pairs rightly, but its differences are about as far off as the measured ones are large. Against films' etch rates it's 27 kJ/mol (30%) off for Si, Ge and their compounds, and 44 (54%) too low for metals' oxides. It orders only 24 of 35 clear pairs of films rightly, and wrongly makes nitride faster than silica in dilute HF, and Ge slower than Si in H₂O₂.", "Water's own path also runs in such a bath, so a barrier above water's doesn't mean that this etchant slows the step."], "members": [{"member": "GeH₂(SiH₃)–SiH₃", "note": "Direct. Its record lists a doubt.", "ωB97M-V": 191.6, "PBE0-D3(BJ)": 189.8, "r²SCAN-D4": 191.3, "LC-ωPBE-D3(BJ)": 206.2, "ωB97M-V in C-PCM": 179.9}, {"member": "Ge(SiH₃)(OH)₂–SiH₃", "note": "Associative.", "ωB97M-V": 150.6, "PBE0-D3(BJ)": 143.9, "r²SCAN-D4": 140.4, "LC-ωPBE-D3(BJ)": 167.6, "ωB97M-V in C-PCM": 134.0}], "agreement": {"margin": 4.0, "all methods": {"on_each_member's_sign": {"agree": 2, "disagree": 0}, "on_each_pair's_order": {"agree": 1, "disagree": 0}}, "PBE0-D3(BJ) against ωB97M-V": {"on_each_member's_sign": {"agree": 2, "disagree": 0}, "on_each_pair's_order": {"agree": 1, "disagree": 0}, "mean_difference": -4.25, "mean_absolute_difference_as_percent_of_the_mean_size": 2.5, "mean_absolute_difference_in_changes_between_members_as_percent_of_their_mean_size": 12.0}, "r²SCAN-D4 against ωB97M-V": {"on_each_member's_sign": {"agree": 2, "disagree": 0}, "on_each_pair's_order": {"agree": 1, "disagree": 0}, "mean_difference": -5.25, "mean_absolute_difference_as_percent_of_the_mean_size": 3.1, "mean_absolute_difference_in_changes_between_members_as_percent_of_their_mean_size": 24.1}, "LC-ωPBE-D3(BJ) against ωB97M-V": {"on_each_member's_sign": {"agree": 2, "disagree": 0}, "on_each_pair's_order": {"agree": 1, "disagree": 0}, "mean_difference": 15.8, "mean_absolute_difference_as_percent_of_the_mean_size": 9.2, "mean_absolute_difference_in_changes_between_members_as_percent_of_their_mean_size": 5.9}, "ωB97M-V in C-PCM against ωB97M-V": {"on_each_member's_sign": {"agree": 2, "disagree": 0}, "on_each_pair's_order": {"agree": 1, "disagree": 0}, "mean_difference": -14.1, "mean_absolute_difference_as_percent_of_the_mean_size": 8.3, "mean_absolute_difference_in_changes_between_members_as_percent_of_their_mean_size": 12.0}}}, {"quantity": "the path's highest free energy above the separate reactants at 25 °C, in kJ/mol", "methods_and_checks": ["Each cluster is a free molecule, whose name gives the bond that breaks after a dash, or as atoms 1 and 2 of its SMILES, and one step's rate isn't a film's etch rate. The functionals' values are def2-TZVPD single points by PySCF 2.15.1, in SMD water unless another continuum is named, on B3LYP-D4's structures, which a learned potential proposed, and with B3LYP-D4's vibrations. Any CCSD(T) is Psi4 1.11's DLPNO, with MP2's correction to the basis limit and ωB97M-V's solvation. The separate reactants are the cluster alone, and the etchant with its waters, each at 1 mol/L but for water, which is pure. Every method's barrier is along the path whose top is the lowest found by ωB97M-V, though it may start from a minimum beside that path, and every method's highest free energy is on that same path, which needn't be the lowest by the other methods. These calculations missed their check against measurements. ωB97M-V's barriers are 13 kJ/mol (17%) off on average for molecules in water, and order 49 of 53 clearly different pairs rightly, but its differences are about as far off as the measured ones are large. Against films' etch rates it's 27 kJ/mol (30%) off for Si, Ge and their compounds, and 44 (54%) too low for metals' oxides. It orders only 24 of 35 clear pairs of films rightly, and wrongly makes nitride faster than silica in dilute HF, and Ge slower than Si in H₂O₂.", "Water's own path also runs in such a bath, so a barrier above water's doesn't mean that this etchant slows the step."], "members": [{"member": "GeH₂(SiH₃)–SiH₃", "ωB97M-V": 191.6, "PBE0-D3(BJ)": 189.8, "r²SCAN-D4": 191.3, "LC-ωPBE-D3(BJ)": 206.2, "ωB97M-V in C-PCM": 179.9}, {"member": "Ge(SiH₃)(OH)₂–SiH₃", "ωB97M-V": 150.6, "PBE0-D3(BJ)": 143.9, "r²SCAN-D4": 140.4, "LC-ωPBE-D3(BJ)": 167.6, "ωB97M-V in C-PCM": 134.0}], "agreement": {"margin": 4.0, "all methods": {"on_each_member's_sign": {"agree": 2, "disagree": 0}, "on_each_pair's_order": {"agree": 1, "disagree": 0}}, "PBE0-D3(BJ) against ωB97M-V": {"on_each_member's_sign": {"agree": 2, "disagree": 0}, "on_each_pair's_order": {"agree": 1, "disagree": 0}, "mean_difference": -4.25, "mean_absolute_difference_as_percent_of_the_mean_size": 2.5, "mean_absolute_difference_in_changes_between_members_as_percent_of_their_mean_size": 12.0}, "r²SCAN-D4 against ωB97M-V": {"on_each_member's_sign": {"agree": 2, "disagree": 0}, "on_each_pair's_order": {"agree": 1, "disagree": 0}, "mean_difference": -5.25, "mean_absolute_difference_as_percent_of_the_mean_size": 3.1, "mean_absolute_difference_in_changes_between_members_as_percent_of_their_mean_size": 24.1}, "LC-ωPBE-D3(BJ) against ωB97M-V": {"on_each_member's_sign": {"agree": 2, "disagree": 0}, "on_each_pair's_order": {"agree": 1, "disagree": 0}, "mean_difference": 15.8, "mean_absolute_difference_as_percent_of_the_mean_size": 9.2, "mean_absolute_difference_in_changes_between_members_as_percent_of_their_mean_size": 5.9}, "ωB97M-V in C-PCM against ωB97M-V": {"on_each_member's_sign": {"agree": 2, "disagree": 0}, "on_each_pair's_order": {"agree": 1, "disagree": 0}, "mean_difference": -14.1, "mean_absolute_difference_as_percent_of_the_mean_size": 8.3, "mean_absolute_difference_in_changes_between_members_as_percent_of_their_mean_size": 12.0}}}]}